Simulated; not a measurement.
{"material": "P6₃/mmc Ti₂GaC(0001) on P6₃mc AlN(0001)A", "family": "metals on semiconductors and insulators", "design": {"substrate": "AlN", "film": "Ti2GaC", "fit": 1}, "method": "One abrupt interface between two stoichiometric slabs in vacuum, at 0 K, with the film strained to the substrate. Indices are on the axes of each space group's standard setting. Each crystal was relaxed beforehand in r²SCAN+rVV10 in VASP. The learned potential PET-MAD ranked its faces and endings, and with D3 chose the arrangement, and but for magnetic metals and some other magnets set the film's thinning and inner displacements and each slab's far face, which DFT holds as they are. r²SCAN+rVV10 in our DFT code (PAW, 480 eV, dipole correction) relaxed up to 6 Å on each side of the interface, and the same atoms of each slab alone, for up to three pairs of endings. The values are those of the pair with the highest work of separation less the cost of its two cuts, which is the potential's less what the bare slabs gain in DFT. Band edges are those of the unstrained bulk crystals in HSE06, plus any spin–orbit shift from r²SCAN in VASP, lined up by the atoms' potentials in each slab's middle, and followed to the interface along any field there.", "check_against_measurements": {"summary": "The barriers were compared with published measurements on 249 pairs, whatever face was measured and with a pair's two barriers related by its measured gap, and were 0.45 eV off for electrons and 0.53 for holes (root mean square), with the largest misses on wide gaps. Their differences between two substrates under one metal beat predicting none, though for electrons only narrowly without the gaps of over 5 eV, but those between two metals on one substrate didn't: they were 0.44 eV off against 0.38, though 70% of those measured at 0.2 eV or more had the right sign. The works were compared with those of 62 pairs, mostly from liquid drops on ceramics or glass and then raised by 28% (the median by which the solid metals' calculated surface energies exceed their liquids' measured surface tensions), and were 0.76 J/m² too high on average, most of all on nitrides, SiC and diamond, and their differences were worse than predicting none (1.04 against 0.54 J/m²). The dipole is unchecked. Where two metals' barriers were calculated to differ by 0.65 eV or more, the measured difference was typically a third of that, so a ranking of metals is the calculation's, and may not hold in real contacts. The 25 electron barriers that were calculated at 0.6 eV or less, with 1.5 eV or more for holes, were 0.5 eV too low on average. About a fifth of the library was added after this comparison: most of its magnets, ordered alloys and semimetals, every crystal of over 24 atoms, and those with Pr, Nd or a noble gas. Eleven electron barriers with those metals, seven of them Cr's, were then 0.77 eV off, or 0.43 without Cr on BN, which was 2.2 eV too low. Three more were stopped unfinished.", "properties": {"electron barrier": {"bar": "missed, with an error in a change of substrate of 0.63 eV, against a bar of 0.40 and 1.31 for predicting no change", "least_change_taken_as_resolved": "0.65 eV"}, "hole barrier": {"bar": "missed, with an error in a change of substrate of 0.80 eV, against a bar of 0.40 and 1.71 for predicting no change", "least_change_taken_as_resolved": "0.8 eV"}}, "failed": {"a barrier's change between two metals on one substrate": "an error of 0.44 eV, against a bar of 0.40 and 0.38 for predicting no change", "work of separation": "an error in a change of 1.04 J/m², against a bar of 0.45 and 0.54 for predicting no change"}}, "known_limit": "Against measurements of liquid metals on crystals with a gap, this method's works of separation did worse than predicting no change. They are those of ideal, clean faces, and can be many times the measured ones, above all on diamond, SiC and nitrides.", "warnings": ["Nothing tests how far the two crystals would react in time, or whether this interface could be grown. Other faces, endings or oxygen contents can give very different values."], "caution": "Some of these results are doubtful; see the notes after them.", "substrate": {"formula": "AlN", "space_group": "P6_3mc", "lattice_lengths_A": [3.102, 3.102, 4.972], "face": "(0001)A", "cells_in_the_ending": 4, "outer_planes_before_relaxing": "N, Al₄ at 1.9 Å, N₄ at 2.5 Å", "on_the_relaxed_bare_face": "each element's outermost atom lies at a depth of 0.0 Å for N and 1.1 Å for Al", "hse06_gap_eV": 5.64, "r2scan_rvv10_gap_without_spin_orbit_coupling_eV": 4.88, "spin_orbit_coupling_included": false, "bare_ionisation_energy_eV": 8.2, "bare_electron_affinity_eV": 2.56}, "film": {"formula": "Ti2GaC", "space_group": "P6_3/mmc", "lattice_lengths_A": [3.064, 3.064, 13.316], "face": "(0001)", "cells_in_the_ending": 1, "outer_planes_before_relaxing": "Ti, C at 1.1 Å, Ti at 2.3 Å", "on_the_relaxed_bare_face": "each element's outermost atom lies at a depth of 0.0 Å for Ti, 1.1 Å for C and 4.4 Å for Ga", "note": "The lattice lengths are the unstrained crystal's, and the bare levels the strained film's.", "bare_work_function_eV": 4.82}, "fit": "4 cells of Ti₂GaC(0001) on 4 of AlN(0001)A, with [2-1-10] along [11-20], in 33.3 Å² and 104 atoms; the film is strained by +1.2% and +1.2% in the plane and −0.5% along its normal", "values": {"electron_barrier_eV": 2.91, "hole_barrier_eV": 2.74, "work_of_separation_J_per_m2": 4.61, "shortest_distance_across_A": 1.96, "interface_dipole_eV": -0.65}, "standard_errors": {"electron_barrier_eV": 0.06, "hole_barrier_eV": 0.06, "interface_dipole_eV": 0.06}, "definitions": {"electron_barrier_eV": "The substrate's conduction edge less the Fermi level.", "hole_barrier_eV": "The Fermi level less the substrate's valence edge.", "work_of_separation_J_per_m2": "The energy to part the interface into two relaxed slabs, with the film still strained.", "shortest_distance_across_A": "The shortest distance between an atom of the substrate and one of the film.", "interface_dipole_eV": "How far joining raises the film's levels against the substrate's, from where a common vacuum level puts them.", "standard_errors": "Rough allowances for tied endings, a field in a slab, charge in r²SCAN's bands or a semimetal's gap on the k-mesh. They aren't statistical, and leave out the method's own error."}, "search": ["the learned potential PET-MAD, with D3's dispersion, relaxed 64 placings of 4 pairs of endings, and has a work of separation of 4.77 J/m² for this one", "AlN(0001)A is made neutral by a partly filled outer plane, and ends, before relaxing and in 4 cells of its face, in N, Al₄ at 1.9 Å, N₄ at 2.5 Å", "Ti₂GaC ends, before relaxing and in one cell of its face, in Ti, C at 1.1 Å, Ti at 2.3 Å"], "other_endings": ["in the same DFT with AlN ending in Al₃, N₄ at 0.6 Å, Al₄ at 2.5 Å, which ranks 0.76 J/m² behind: electron barrier 2.49 eV, hole barrier 3.16 eV, dipole +2.16 eV and work of separation 3.58 J/m², with a bare ionisation energy of 5.82 eV for AlN and Ti–N nearest across (its joined cell's furthest atom, of Al, moved 0.30 Å; less sure, for states deep in a bare slab's gap)"], "bonding": "shortest distance across 1.96 Å (Ti–N, the film's atom first); contacts within 1.17 times their covalent radii and 0.7 Å of both atoms' shortest: Ti–N 9.0 per nm² at 1.96–1.97 Å, Ti–Al 9.0 per nm² at 3.16 Å", "structure": {"cell_A": [[6.203, 0.0, 0.0], [-3.102, 5.372, 0.0], [0.0, 0.0, 48.0]], "symbols": "N N N Al Al Al Al N N N N Al Al Al Al N N N N Al Al Al Al N N N N Al Al Al Al N N N N Al Al Al Al N N N N Al Al Al Al N N N N Al Al Al Al N N N N Al Al Al Al N N N N Al Al Al Al N Ga Ti C Ti Ga Ti C Ti Ga Ti C Ti Ga Ti C Ti Ga Ti C Ti Ga Ti C Ti Ga Ti C Ti Ga Ti C Ti", "substrate_atoms": 72, "positions_from_the_learned_potential_A": [[3.12, 3.59, 7.03], [1.55, 0.87, 7.03], [-0.03, 3.59, 7.03], [1.55, 4.23, 7.56], [2.89, 1.91, 7.56], [-1.55, 4.48, 7.48], [0.21, 1.91, 7.56], [1.55, 4.5, 9.42], [3.12, 1.78, 9.42], [-1.55, 4.48, 9.45], [-0.02, 1.78, 9.42], [4.65, 0.89, 10.02], [3.13, 3.59, 9.99], [1.55, 0.87, 9.99], [-0.03, 3.59, 9.99], [4.65, 0.9, 11.89], [3.1, 3.58, 11.89], [1.55, 0.9, 11.89], [0.0, 3.58, 11.89], [1.55, 4.48, 12.48], [3.1, 1.79, 12.48], [-1.55, 4.48, 12.48], [0.0, 1.79, 12.48], [1.55, 4.48, 14.38], [3.1, 1.79, 14.38], [-1.55, 4.48, 14.38], [0.0, 1.79, 14.38], [4.65, 0.9, 14.96], [3.1, 3.58, 14.96], [1.55, 0.9, 14.96], [0.0, 3.58, 14.96], [4.65, 0.9, 16.86], [3.1, 3.58, 16.86], [1.55, 0.9, 16.86], [0.0, 3.58, 16.86], [1.55, 4.48, 17.45], [3.1, 1.79, 17.45], [-1.55, 4.48, 17.45], [0.0, 1.79, 17.45], [1.55, 4.48, 19.35], [3.1, 1.79, 19.35], [-1.55, 4.48, 19.35], [0.0, 1.79, 19.35], [4.65, 0.9, 19.94], [3.1, 3.58, 19.94], [1.55, 0.9, 19.94], [0.0, 3.58, 19.94], [4.65, 0.9, 21.83], [3.1, 3.58, 21.83], [1.55, 0.9, 21.83], [0.0, 3.58, 21.83], [1.55, 4.48, 22.42], [3.1, 1.79, 22.42], [-1.55, 4.48, 22.42], [0.0, 1.79, 22.42], [1.56, 4.47, 24.32], [3.1, 1.8, 24.32], [-1.56, 4.47, 24.32], [-0.0, 1.79, 24.35], [4.63, 0.88, 24.88], [3.1, 3.58, 24.93], [1.57, 0.88, 24.88], [-0.0, 3.6, 24.88], [4.62, 0.88, 26.77], [3.1, 3.58, 26.87], [1.58, 0.88, 26.77], [-0.0, 3.61, 26.77], [1.53, 4.49, 27.47], [3.1, 1.76, 27.47], [-1.53, 4.49, 27.47], [-0.0, 1.79, 27.18], [-0.0, 1.78, 28.99], [1.55, 4.47, 40.97], [-0.0, 3.57, 38.86], [-0.0, 5.36, 37.71], [1.55, 4.47, 36.58], [-0.0, 3.57, 34.43], [1.54, 4.47, 32.26], [-0.0, 5.36, 31.15], [-0.0, 3.5, 29.94], [-1.55, 4.47, 40.97], [3.1, 3.57, 38.86], [3.1, 5.36, 37.71], [-1.55, 4.47, 36.58], [3.1, 3.57, 34.43], [-1.55, 4.47, 32.26], [3.1, 5.35, 31.17], [3.1, 3.57, 29.97], [3.1, 1.78, 40.97], [1.55, 0.89, 38.86], [1.55, 2.68, 37.71], [3.1, 1.78, 36.58], [1.55, 0.89, 34.43], [3.1, 1.77, 32.26], [1.56, 2.69, 31.17], [1.48, 0.93, 29.94], [-0.0, 1.78, 40.97], [4.65, 0.89, 38.86], [4.65, 2.68, 37.71], [-0.0, 1.78, 36.58], [4.65, 0.89, 34.43], [-0.0, 1.78, 32.31], [4.64, 2.68, 31.17], [4.71, 0.92, 29.94]], "relaxed_positions_A": [[3.12, 3.59, 7.03], [1.55, 0.87, 7.03], [-0.03, 3.59, 7.03], [1.55, 4.23, 7.56], [2.89, 1.91, 7.56], [-1.55, 4.48, 7.48], [0.21, 1.91, 7.56], [1.55, 4.5, 9.42], [3.12, 1.78, 9.42], [-1.55, 4.48, 9.45], [-0.02, 1.78, 9.42], [4.65, 0.89, 10.02], [3.13, 3.59, 9.99], [1.55, 0.87, 9.99], [-0.03, 3.59, 9.99], [4.65, 0.9, 11.89], [3.1, 3.58, 11.89], [1.55, 0.9, 11.89], [0.0, 3.58, 11.89], [1.55, 4.48, 12.48], [3.1, 1.79, 12.48], [-1.55, 4.48, 12.48], [0.0, 1.79, 12.48], [1.55, 4.48, 14.38], [3.1, 1.79, 14.38], [-1.55, 4.48, 14.38], [0.0, 1.79, 14.38], [4.65, 0.9, 14.96], [3.1, 3.58, 14.96], [1.55, 0.9, 14.96], [0.0, 3.58, 14.96], [4.65, 0.9, 16.86], [3.1, 3.58, 16.86], [1.55, 0.9, 16.86], [0.0, 3.58, 16.86], [1.55, 4.48, 17.45], [3.1, 1.79, 17.45], [-1.55, 4.48, 17.45], [0.0, 1.79, 17.45], [1.55, 4.48, 19.35], [3.1, 1.79, 19.35], [-1.55, 4.48, 19.35], [0.0, 1.79, 19.35], [4.65, 0.9, 19.94], [3.1, 3.58, 19.94], [1.55, 0.9, 19.94], [0.0, 3.58, 19.94], [4.65, 0.9, 21.83], [3.1, 3.58, 21.83], [1.55, 0.9, 21.83], [0.0, 3.58, 21.83], [1.55, 4.48, 22.42], [3.1, 1.79, 22.42], [-1.55, 4.48, 22.42], [0.0, 1.79, 22.42], [1.56, 4.47, 24.32], [3.1, 1.8, 24.32], [-1.56, 4.47, 24.32], [-0.0, 1.79, 24.34], [4.64, 0.89, 24.9], [3.1, 3.58, 24.93], [1.56, 0.89, 24.9], [-0.0, 3.6, 24.9], [4.63, 0.88, 26.79], [3.1, 3.58, 26.86], [1.57, 0.88, 26.79], [-0.0, 3.6, 26.79], [1.54, 4.48, 27.47], [3.1, 1.77, 27.47], [-1.54, 4.48, 27.47], [-0.0, 1.79, 27.24], [-0.0, 1.79, 29.05], [1.55, 4.48, 41.06], [-0.01, 3.58, 38.95], [-0.01, 5.37, 37.8], [1.54, 4.48, 36.67], [-0.0, 3.58, 34.52], [1.54, 4.48, 32.34], [-0.0, 5.37, 31.23], [-0.0, 3.5, 30.01], [-1.55, 4.48, 41.06], [3.1, 3.58, 38.95], [3.1, 5.37, 37.8], [-1.56, 4.48, 36.67], [3.1, 3.58, 34.52], [-1.54, 4.48, 32.34], [3.1, 5.36, 31.23], [3.1, 3.58, 30.06], [3.1, 1.79, 41.06], [1.54, 0.89, 38.95], [1.54, 2.68, 37.8], [3.09, 1.79, 36.67], [1.55, 0.89, 34.52], [3.1, 1.77, 32.34], [1.56, 2.69, 31.23], [1.48, 0.93, 30.01], [-0.0, 1.79, 41.06], [4.65, 0.89, 38.95], [4.65, 2.68, 37.8], [-0.01, 1.79, 36.67], [4.65, 0.89, 34.52], [-0.0, 1.79, 32.39], [4.64, 2.69, 31.24], [4.72, 0.93, 30.01]], "largest_force_eV_per_A": 0.02}, "notes_on_the_results": {"warnings": ["The slab of AlN carries a field, by which its levels are put 0.37 eV lower at the interface than in its middle. The values are less sure for that.", "Alone, the slab of AlN has states deep in its gap, as a face that isn't fully reconstructed does. Its bare levels, the dipole and the work may therefore be far from a real surface's, and so may the line-up where the crystals hardly bond.", "Alone, the slab of AlN has rearranged, moving an atom of N by 1.9 Å. Its bare levels are that slab's, and the work is measured against it."]}, "run_times": ["structure search with the learned potential PET-MAD and D3 (104 atoms): 247 s on 16 vCPUs (AMD EPYC).", "r²SCAN+rVV10 potentials and edges of a bulk crystal in our DFT code (4 atoms): 4 s on 16 vCPUs (AMD EPYC).", "HSE06 band edges of a bulk crystal in our DFT code (4 atoms): 8 s on 16 vCPUs (Intel Xeon).", "r²SCAN+rVV10 relaxation of a slab in our DFT code, 5 runs (32 to 104 atoms): 47 to 365 s each on 16 vCPUs (AMD EPYC, Intel Xeon).", "r²SCAN+rVV10 single point of a slab in our DFT code, 5 runs (32 to 104 atoms): 35 to 218 s each on 16 vCPUs (AMD EPYC, Intel Xeon)."]}